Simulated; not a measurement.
{"material": "F-43m GaSb(110) on F-43m BN(110)", "family": "junctions of semiconductors and insulators", "design": {"substrate": "BN F-43m", "film": "GaSb", "fit": 1}, "method": "One abrupt interface between two stoichiometric slabs in vacuum, at 0 K, with the film strained to the substrate. Indices are on the axes of each space group's standard setting. Each crystal was relaxed beforehand in r²SCAN+rVV10 in VASP. The learned potential PET-MAD ranked its faces and endings, and with D3 chose the arrangement, and but for magnetic metals and some other magnets set the film's thinning and inner displacements and each slab's far face, which DFT holds as they are. r²SCAN+rVV10 in our DFT code (PAW, 480 eV, dipole correction) relaxed up to 6 Å on each side of the interface, and the same atoms of each slab alone, for up to three pairs of endings. The values are those of the pair with the highest work of separation less the cost of its two cuts, which is the potential's less what the bare slabs gain in DFT. Band edges are those of the unstrained bulk crystals in HSE06, plus any spin–orbit shift from r²SCAN in VASP, lined up by the atoms' potentials in each slab's middle, and followed to the interface along any field there.", "check_against_measurements": {"summary": "The valence offsets were compared with published measurements on 103 pairs, whatever face was measured, and the conduction offsets on 40, many of them derived from measured gaps. They were 0.91 and 0.93 eV off (root mean square). Half of the valence offsets were within 0.38 eV, but 19 missed by over 1 eV, and the worst by 3.9 eV. Sorted afterwards, those with a face that is said to be made neutral by a partly filled plane, or with a warning of a field, did no better than predicting no change, and those with a gap of over 6 eV were about 1.2 eV off. The work and the dipole are unchecked. About a fifth of the library was added after this comparison: most of its magnets, ordered alloys and semimetals, every crystal of over 24 atoms, and those with Pr, Nd or a noble gas.", "properties": {"valence offset": {"bar": "missed, with a mean error in a change of 0.92 eV, against a bar of 0.35 and 1.76 for predicting no change", "least_change_taken_as_resolved": "0.95 eV"}, "conduction offset": {"bar": "missed, with a mean error in a change of 0.70 eV, against a bar of 0.35 and 1.42 for predicting no change", "least_change_taken_as_resolved": "0.95 eV"}}}, "known_limit": "Our DFT code often warns that a k-mesh, which is shifted off Γ, lacks the crystal's symmetry. For 107 bulk crystals with that warning, the HSE06 gaps were within 0.1 eV of VASP's. Its effect on the slabs is untested.", "warnings": ["Nothing tests how far the two crystals would react in time, or whether this interface could be grown. Other faces, endings or oxygen contents can give very different values."], "substrate": {"formula": "BN", "space_group": "F-43m", "lattice_lengths_A": [3.611, 3.611, 3.611], "face": "(110)", "cells_in_the_ending": 1, "outer_planes_before_relaxing": "BN, BN at 1.3 Å, BN at 2.6 Å", "on_the_relaxed_bare_face": "each element's outermost atom lies at a depth of 0.0 Å for N and 0.2 Å for B", "hse06_gap_eV": 5.79, "r2scan_rvv10_gap_without_spin_orbit_coupling_eV": 4.96, "spin_orbit_coupling_included": false, "bare_ionisation_energy_eV": 7.97, "bare_electron_affinity_eV": 2.17}, "film": {"formula": "GaSb", "space_group": "F-43m", "lattice_lengths_A": [6.11, 6.11, 6.11], "face": "(110)", "cells_in_the_ending": 1, "outer_planes_before_relaxing": "GaSb, GaSb at 2.2 Å", "on_the_relaxed_bare_face": "each element's outermost atom lies at a depth of 0.0 Å for Sb and 0.8 Å for Ga", "note": "The lattice lengths are the unstrained crystal's, and the bare levels the strained film's.", "hse06_gap_eV": 0.61, "r2scan_rvv10_gap_without_spin_orbit_coupling_eV": 0.49, "spin_orbit_coupling_included": true, "bare_ionisation_energy_eV": 4.62, "bare_electron_affinity_eV": 4.01}, "fit": "1 cell of GaSb(110) on 3 of BN(110), with [1-10] along [1-1-2], in 27.7 Å² and 88 atoms; the film is strained by +2.4% and +2.4% in the plane and −1.1% along its normal", "values": {"valence_offset_eV": 2.28, "conduction_offset_eV": -2.9, "work_of_separation_J_per_m2": 0.33, "shortest_distance_across_A": 2.61, "interface_dipole_eV": -1.06, "alignment": "straddling (type I), with the lower conduction edge in GaSb and the higher valence edge in GaSb"}, "standard_errors": {}, "definitions": {"valence_offset_eV": "The film's valence edge less the substrate's.", "conduction_offset_eV": "The film's conduction edge less the substrate's.", "work_of_separation_J_per_m2": "The energy to part the interface into two relaxed slabs, with the film still strained.", "shortest_distance_across_A": "The shortest distance between an atom of the substrate and one of the film.", "interface_dipole_eV": "How far joining raises the film's levels against the substrate's, from where a common vacuum level puts them."}, "search": ["the learned potential PET-MAD, with D3's dispersion, relaxed 32 placings, and has a work of separation of 0.28 J/m² for this one", "BN ends, before relaxing and in one cell of its face, in BN, BN at 1.3 Å, BN at 2.6 Å", "GaSb ends, before relaxing and in one cell of its face, in GaSb, GaSb at 2.2 Å"], "other_endings": [], "bonding": "shortest distance across 2.61 Å (Sb–B, the film's atom first); contacts within 1.17 times their covalent radii and 0.7 Å of both atoms' shortest: none", "structure": {"cell_A": [[2.553, 3.611, 0.0], [-5.106, 3.611, 0.0], [0.0, 0.0, 50.4]], "symbols": "B N B N B N B N B N B N B N B N B N B N B N B N B N B N B N B N B N B N B N B N B N B N B N B N B N B N B N B N B N B N B N B N B N Ga Sb Ga Sb Ga Sb Ga Sb Ga Sb Ga Sb Ga Sb Ga Sb Ga Sb Ga Sb Ga Sb", "substrate_atoms": 66, "positions_from_the_learned_potential_A": [[-2.55, 7.03, 6.85], [-3.83, 2.76, 6.63], [-1.28, 5.41, 7.85], [-2.55, 4.53, 7.87], [-2.55, 3.61, 9.19], [-1.28, 6.32, 9.17], [-1.28, 5.42, 10.44], [-2.55, 4.51, 10.44], [-2.55, 7.22, 11.72], [-1.28, 6.32, 11.72], [-1.28, 5.42, 13.0], [-2.55, 4.51, 13.0], [-2.55, 3.61, 14.27], [-3.83, 2.71, 14.27], [-1.28, 5.42, 15.55], [-2.55, 4.51, 15.55], [-2.55, 3.61, 16.8], [-1.28, 6.32, 16.82], [-1.28, 5.42, 18.13], [-2.56, 4.54, 18.13], [-2.56, 3.42, 19.15], [-3.83, 2.76, 19.37], [-0.0, 3.42, 6.85], [1.28, 2.76, 6.63], [-3.83, 5.41, 7.85], [-0.0, 0.92, 7.87], [-2.55, 7.22, 9.19], [1.28, 2.71, 9.17], [-3.83, 5.42, 10.44], [0.0, 0.9, 10.44], [0.0, 3.61, 11.72], [1.28, 2.71, 11.72], [-3.83, 5.42, 13.0], [0.0, 0.9, 13.0], [-5.11, 3.61, 14.27], [1.28, 2.71, 14.27], [-3.83, 5.42, 15.55], [0.0, 0.9, 15.55], [-2.55, 7.22, 16.8], [1.28, 2.71, 16.82], [1.27, 1.8, 18.13], [0.0, 0.92, 18.13], [-2.55, 7.06, 19.19], [1.27, 2.76, 19.36], [-2.55, 3.42, 6.85], [-1.28, 2.76, 6.63], [-1.28, 1.8, 7.85], [-0.0, 4.53, 7.87], [0.0, 3.61, 9.19], [-1.28, 2.71, 9.17], [-1.28, 1.81, 10.44], [0.0, 4.51, 10.44], [-2.55, 3.61, 11.72], [-1.28, 2.71, 11.72], [-1.28, 1.81, 13.0], [0.0, 4.51, 13.0], [0.0, 3.61, 14.27], [-1.28, 2.71, 14.27], [-1.28, 1.81, 15.55], [0.0, 4.51, 15.55], [0.0, 3.61, 16.8], [-1.28, 2.71, 16.82], [-1.27, 1.8, 18.13], [0.0, 4.54, 18.12], [0.0, 3.43, 19.13], [-1.28, 2.77, 19.36], [-0.05, 3.53, 43.02], [-0.29, 0.99, 43.77], [-4.26, 3.82, 41.49], [-1.73, 4.73, 41.4], [-0.4, 3.8, 39.27], [-0.42, 1.1, 39.29], [-4.24, 3.8, 37.14], [-1.71, 4.72, 37.14], [-0.41, 3.8, 35.01], [-0.43, 1.11, 35.01], [-4.24, 3.8, 32.87], [-1.71, 4.72, 32.87], [-0.41, 3.8, 30.74], [-0.43, 1.11, 30.74], [-4.24, 3.8, 28.6], [-1.71, 4.72, 28.6], [-0.4, 3.8, 26.47], [-0.41, 1.1, 26.45], [-4.28, 3.82, 24.23], [-1.75, 4.74, 24.36], [-0.07, 3.6, 22.7], [-0.31, 1.07, 21.99]], "relaxed_positions_A": [[-2.55, 7.03, 6.85], [-3.83, 2.76, 6.63], [-1.28, 5.41, 7.85], [-2.55, 4.53, 7.87], [-2.55, 3.61, 9.19], [-1.28, 6.32, 9.17], [-1.28, 5.42, 10.44], [-2.55, 4.51, 10.44], [-2.55, 7.22, 11.72], [-1.28, 6.32, 11.72], [-1.28, 5.42, 13.0], [-2.55, 4.51, 13.0], [-2.55, 3.61, 14.27], [-3.83, 2.71, 14.27], [-1.28, 5.42, 15.55], [-2.55, 4.51, 15.55], [-2.55, 3.61, 16.81], [-1.27, 6.31, 16.82], [-1.28, 5.41, 18.15], [-2.56, 4.53, 18.13], [-2.56, 3.43, 19.15], [-3.81, 2.74, 19.38], [-0.0, 3.42, 6.85], [1.28, 2.76, 6.63], [-3.83, 5.41, 7.85], [-0.0, 0.92, 7.87], [-2.55, 7.22, 9.19], [1.28, 2.71, 9.17], [-3.83, 5.42, 10.44], [0.0, 0.9, 10.44], [0.0, 3.61, 11.72], [1.28, 2.71, 11.72], [-3.83, 5.42, 13.0], [0.0, 0.9, 13.0], [-5.11, 3.61, 14.27], [1.28, 2.71, 14.27], [-3.83, 5.42, 15.55], [0.0, 0.9, 15.55], [-2.55, 7.21, 16.83], [1.28, 2.71, 16.81], [1.27, 1.8, 18.14], [0.0, 0.91, 18.13], [-2.55, 7.1, 19.3], [1.26, 2.75, 19.35], [-2.55, 3.42, 6.85], [-1.28, 2.76, 6.63], [-1.28, 1.8, 7.85], [-0.0, 4.53, 7.87], [0.0, 3.61, 9.19], [-1.28, 2.71, 9.17], [-1.28, 1.81, 10.44], [0.0, 4.51, 10.44], [-2.55, 3.61, 11.72], [-1.28, 2.71, 11.72], [-1.28, 1.81, 13.0], [0.0, 4.51, 13.0], [0.0, 3.61, 14.27], [-1.28, 2.71, 14.27], [-1.28, 1.81, 15.55], [0.0, 4.51, 15.55], [0.0, 3.6, 16.8], [-1.28, 2.7, 16.82], [-1.26, 1.79, 18.13], [0.01, 4.54, 18.12], [0.01, 3.43, 19.12], [-1.27, 2.78, 19.36], [-0.03, 3.36, 42.65], [-0.27, 0.82, 43.4], [-4.24, 3.65, 41.11], [-1.71, 4.57, 41.02], [-0.38, 3.63, 38.9], [-0.4, 0.93, 38.92], [-4.22, 3.63, 36.77], [-1.69, 4.55, 36.77], [-0.39, 3.63, 34.63], [-0.41, 0.94, 34.63], [-4.22, 3.63, 32.5], [-1.69, 4.55, 32.5], [-0.39, 3.63, 30.36], [-0.41, 0.94, 30.36], [-4.22, 3.63, 28.23], [-1.69, 4.55, 28.23], [-0.37, 3.63, 26.12], [-0.4, 0.94, 26.08], [-4.26, 3.63, 23.89], [-1.74, 4.57, 24.01], [-0.05, 3.49, 22.34], [-0.29, 0.96, 21.66]], "largest_force_eV_per_A": 0.143}, "run_times": ["structure search with the learned potential PET-MAD and D3 (88 atoms): 219 s on 16 vCPUs (Intel Xeon).", "r²SCAN+rVV10 potentials and edges of a bulk crystal in our DFT code, 2 runs (2 atoms): 4 to 5 s each on 16 vCPUs (AMD EPYC).", "HSE06 band edges of a bulk crystal in our DFT code, 2 runs (2 atoms): 6 to 8 s each on 16 vCPUs (AMD EPYC).", "r²SCAN+rVV10 relaxation of a slab in our DFT code, 3 runs (22 to 88 atoms): 49 to 458 s each on 16 vCPUs (AMD EPYC, Intel Xeon).", "r²SCAN+rVV10 single point of a slab in our DFT code, 3 runs (22 to 88 atoms): 14 to 57 s each on 16 vCPUs (AMD EPYC, Intel Xeon)."]}